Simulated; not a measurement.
{"series": "Wet etching by NH₂O⁻, with 3 further water molecules: Si–H, with H or SiH₃ on the centre", "what_changes": "the number of SiH₃ groups on the centre", "about": "These values are gathered from the members' own records, and the series may have further members that aren't given here. A pair of members is compared in the methods that have both. The methods disagree on it if two put it in opposite orders, each by more than any stated margin, and it's otherwise too close to tell if one is within that margin. Signs are counted likewise. A percentage is null where the mean size is within the margin. Agreement between methods doesn't show that they're right.", "quantities": [{"quantity": "the free-energy barrier at 25 °C, in kJ/mol, as the largest rise from the separate reactants, their complex or an intermediate", "methods_and_checks": ["Each cluster is a free molecule, whose name gives the bond that breaks after a dash, or as atoms 1 and 2 of its SMILES, and one step's rate isn't a film's etch rate. The functionals' values are def2-TZVPD single points by PySCF 2.15.1, in SMD water unless another continuum is named, on B3LYP-D4's structures, which a learned potential proposed, and with B3LYP-D4's vibrations. Any CCSD(T) is Psi4 1.11's DLPNO, with MP2's correction to the basis limit and ωB97M-V's solvation. The separate reactants are the cluster alone, and the etchant with its waters, each at 1 mol/L but for water, which is pure. Every method's barrier is along the path whose top is the lowest found by ωB97M-V, though it may start from a minimum beside that path, and every method's highest free energy is on that same path, which needn't be the lowest by the other methods. These calculations missed their check against measurements. ωB97M-V's barriers are 13 kJ/mol (17%) off on average for molecules in water, and order 49 of 53 clearly different pairs rightly, but its differences are about as far off as the measured ones are large. Against films' etch rates it's 27 kJ/mol (30%) off for Si, Ge and their compounds, and 44 (54%) too low for metals' oxides. It orders only 24 of 35 clear pairs of films rightly, and wrongly makes nitride faster than silica in dilute HF, and Ge slower than Si in H₂O₂."], "members": [{"member": "SiH₃–H", "note": "Associative.", "ωB97M-V": 76.2, "PBE0-D3(BJ)": 70.1, "r²SCAN-D4": 63.5, "LC-ωPBE-D3(BJ)": 79.9, "CCSD(T)": 85.8, "ωB97M-V in C-PCM": 72.9}, {"member": "SiH₂(SiH₃)–H", "note": "Associative.", "ωB97M-V": 75.3, "PBE0-D3(BJ)": 71.6, "r²SCAN-D4": 63.8, "LC-ωPBE-D3(BJ)": 79.2, "CCSD(T)": 87.1, "ωB97M-V in C-PCM": 73.3}, {"member": "SiH(SiH₃)₂–H", "note": "Associative.", "ωB97M-V": 79.0, "PBE0-D3(BJ)": 76.6, "r²SCAN-D4": 68.4, "LC-ωPBE-D3(BJ)": 83.3, "CCSD(T)": 91.6, "ωB97M-V in C-PCM": 78.0}, {"member": "Si(SiH₃)₃–H", "note": "Associative.", "ωB97M-V": 84.2, "PBE0-D3(BJ)": 85.6, "r²SCAN-D4": 76.5, "LC-ωPBE-D3(BJ)": 89.6, "CCSD(T)": 99.5, "ωB97M-V in C-PCM": 85.9}], "agreement": {"margin": 4.0, "all methods": {"on_each_member's_sign": {"agree": 4, "disagree": 0}, "on_each_pair's_order": {"agree": 3, "disagree": 0, "too_close_to_tell": 3}}, "PBE0-D3(BJ) against ωB97M-V": {"on_each_member's_sign": {"agree": 4, "disagree": 0}, "on_each_pair's_order": {"agree": 3, "disagree": 0, "too_close_to_tell": 3}, "mean_difference": -2.7, "mean_absolute_difference_as_percent_of_the_mean_size": 4.3, "mean_absolute_difference_in_changes_between_members_as_percent_of_their_mean_size": 80.7}, "r²SCAN-D4 against ωB97M-V": {"on_each_member's_sign": {"agree": 4, "disagree": 0}, "on_each_pair's_order": {"agree": 3, "disagree": 0, "too_close_to_tell": 3}, "mean_difference": -10.6, "mean_absolute_difference_as_percent_of_the_mean_size": 13.5, "mean_absolute_difference_in_changes_between_members_as_percent_of_their_mean_size": 53.9}, "LC-ωPBE-D3(BJ) against ωB97M-V": {"on_each_member's_sign": {"agree": 4, "disagree": 0}, "on_each_pair's_order": {"agree": 3, "disagree": 0, "too_close_to_tell": 3}, "mean_difference": 4.32, "mean_absolute_difference_as_percent_of_the_mean_size": 5.5, "mean_absolute_difference_in_changes_between_members_as_percent_of_their_mean_size": 18.6}, "CCSD(T) against ωB97M-V": {"on_each_member's_sign": {"agree": 4, "disagree": 0}, "on_each_pair's_order": {"agree": 3, "disagree": 0, "too_close_to_tell": 3}, "mean_difference": 12.3, "mean_absolute_difference_as_percent_of_the_mean_size": 15.7, "mean_absolute_difference_in_changes_between_members_as_percent_of_their_mean_size": 60.7}, "ωB97M-V in C-PCM against ωB97M-V": {"on_each_member's_sign": {"agree": 4, "disagree": 0}, "on_each_pair's_order": {"agree": 3, "disagree": 0, "too_close_to_tell": 3}, "mean_difference": -1.15, "mean_absolute_difference_as_percent_of_the_mean_size": 2.5, "mean_absolute_difference_in_changes_between_members_as_percent_of_their_mean_size": 54.2}}}, {"quantity": "the path's highest free energy above the separate reactants at 25 °C, in kJ/mol", "methods_and_checks": ["Each cluster is a free molecule, whose name gives the bond that breaks after a dash, or as atoms 1 and 2 of its SMILES, and one step's rate isn't a film's etch rate. The functionals' values are def2-TZVPD single points by PySCF 2.15.1, in SMD water unless another continuum is named, on B3LYP-D4's structures, which a learned potential proposed, and with B3LYP-D4's vibrations. Any CCSD(T) is Psi4 1.11's DLPNO, with MP2's correction to the basis limit and ωB97M-V's solvation. The separate reactants are the cluster alone, and the etchant with its waters, each at 1 mol/L but for water, which is pure. Every method's barrier is along the path whose top is the lowest found by ωB97M-V, though it may start from a minimum beside that path, and every method's highest free energy is on that same path, which needn't be the lowest by the other methods. These calculations missed their check against measurements. ωB97M-V's barriers are 13 kJ/mol (17%) off on average for molecules in water, and order 49 of 53 clearly different pairs rightly, but its differences are about as far off as the measured ones are large. Against films' etch rates it's 27 kJ/mol (30%) off for Si, Ge and their compounds, and 44 (54%) too low for metals' oxides. It orders only 24 of 35 clear pairs of films rightly, and wrongly makes nitride faster than silica in dilute HF, and Ge slower than Si in H₂O₂."], "members": [{"member": "SiH₃–H", "ωB97M-V": 76.2, "PBE0-D3(BJ)": 70.1, "r²SCAN-D4": 63.5, "LC-ωPBE-D3(BJ)": 79.9, "CCSD(T)": 85.8, "ωB97M-V in C-PCM": 72.9}, {"member": "SiH₂(SiH₃)–H", "ωB97M-V": 75.3, "PBE0-D3(BJ)": 71.6, "r²SCAN-D4": 63.8, "LC-ωPBE-D3(BJ)": 79.2, "CCSD(T)": 87.1, "ωB97M-V in C-PCM": 73.3}, {"member": "SiH(SiH₃)₂–H", "ωB97M-V": 79.0, "PBE0-D3(BJ)": 76.6, "r²SCAN-D4": 68.4, "LC-ωPBE-D3(BJ)": 83.3, "CCSD(T)": 91.6, "ωB97M-V in C-PCM": 78.0}, {"member": "Si(SiH₃)₃–H", "ωB97M-V": 84.2, "PBE0-D3(BJ)": 85.6, "r²SCAN-D4": 76.5, "LC-ωPBE-D3(BJ)": 89.6, "CCSD(T)": 99.5, "ωB97M-V in C-PCM": 85.9}], "agreement": {"margin": 4.0, "all methods": {"on_each_member's_sign": {"agree": 4, "disagree": 0}, "on_each_pair's_order": {"agree": 3, "disagree": 0, "too_close_to_tell": 3}}, "PBE0-D3(BJ) against ωB97M-V": {"on_each_member's_sign": {"agree": 4, "disagree": 0}, "on_each_pair's_order": {"agree": 3, "disagree": 0, "too_close_to_tell": 3}, "mean_difference": -2.7, "mean_absolute_difference_as_percent_of_the_mean_size": 4.3, "mean_absolute_difference_in_changes_between_members_as_percent_of_their_mean_size": 80.7}, "r²SCAN-D4 against ωB97M-V": {"on_each_member's_sign": {"agree": 4, "disagree": 0}, "on_each_pair's_order": {"agree": 3, "disagree": 0, "too_close_to_tell": 3}, "mean_difference": -10.6, "mean_absolute_difference_as_percent_of_the_mean_size": 13.5, "mean_absolute_difference_in_changes_between_members_as_percent_of_their_mean_size": 53.9}, "LC-ωPBE-D3(BJ) against ωB97M-V": {"on_each_member's_sign": {"agree": 4, "disagree": 0}, "on_each_pair's_order": {"agree": 3, "disagree": 0, "too_close_to_tell": 3}, "mean_difference": 4.32, "mean_absolute_difference_as_percent_of_the_mean_size": 5.5, "mean_absolute_difference_in_changes_between_members_as_percent_of_their_mean_size": 18.6}, "CCSD(T) against ωB97M-V": {"on_each_member's_sign": {"agree": 4, "disagree": 0}, "on_each_pair's_order": {"agree": 3, "disagree": 0, "too_close_to_tell": 3}, "mean_difference": 12.3, "mean_absolute_difference_as_percent_of_the_mean_size": 15.7, "mean_absolute_difference_in_changes_between_members_as_percent_of_their_mean_size": 60.7}, "ωB97M-V in C-PCM against ωB97M-V": {"on_each_member's_sign": {"agree": 4, "disagree": 0}, "on_each_pair's_order": {"agree": 3, "disagree": 0, "too_close_to_tell": 3}, "mean_difference": -1.15, "mean_absolute_difference_as_percent_of_the_mean_size": 2.5, "mean_absolute_difference_in_changes_between_members_as_percent_of_their_mean_size": 54.2}}}]}